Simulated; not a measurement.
{"property": "migration barrier, by several methods", "host": "GaP", "host_structure": "zinc-blende", "defect": "interstitial Zn", "charge": 0, "unpaired_electrons": 0, "definition": "The highest point of the lowest path that was found on which the guest can travel without end in at least one direction, counted from the defect's lowest form (a form is a relaxed local minimum), at a fixed charge and spin. As for diffusion in equilibrium, the path needn't pass through that form, though a guest that starts there has to get out of it first. The guest may take a host atom's site while that atom stays beside it (within 3.3 Å for the lowest form, unless the path has a lower one, and about 4.7 Å on the way, or 0.3 Å more in the larger cell). It leaves out the energy to form the defect, and any trapping at others. That path is r²SCAN's, for travel in all three dimensions. A rough first look in r²SCAN tried the charges +2 and 0. This one was taken as the lowest of those over part of the gap. It needn't be the stable one at a given Fermi level.", "in_every_method": "The structures are r²SCAN's, in fixed supercells on the host's r²SCAN lattice, and the other methods' values are at those. A method shares the doubts of those that it builds on. There is no zero-point, thermal or spin–orbit term, and the two functionals have no added dispersion term. The values are for supercells with no spin polarisation, and a state with opposite moments on two parts of the defect can be lower.", "check_against_measurements": "The measured barriers were of guests and vacancies, mostly in silicon, all under 2.1 eV, and none of a halogen. RPA+ and CCSD(T) came no nearer than r²SCAN. The search can miss a lower form or path, which no later method would mend, and a measured barrier can include trapping or be along a harder direction.", "methods": [{"method": "r²SCAN", "program": "dft", "how": "Plane-wave PAW DFT, on the host's r²SCAN lattice, with the supercell fixed and all atoms free. Forms were relaxed from many starts and joined by climbing-image elastic bands, in r²SCAN at 420 eV, in 64 sites with 2×2×2 k-points. The search then went on from its low forms and hops in 216 sites with one mean-value k-point. In all it took 89 relaxations and 62 bands in r²SCAN. r²SCAN's barrier is from single points on the deciding structures, at 520 eV with 2×2×2 k-points. Those runs were made earlier, and aren't among the times below.", "known_error": "It missed 20 measured barriers in covalent semiconductors by 0.11 eV on average (at worst 0.75 too low).", "barrier_eV": 1.1}, {"method": "HSE06", "program": "dft", "how": "r²SCAN's value, plus the change from r²SCAN to HSE06 in self-consistent single points, in 64 sites at 520 eV with 2×2×2 k-points.", "known_error": "It missed 20 measured barriers in covalent semiconductors by 0.14 eV on average (at worst 0.76 too low).", "barrier_eV": 1.17}, {"method": "RPA+ on r²SCAN's orbitals", "program": "dft", "how": "r²SCAN's value, plus the change from r²SCAN to exact exchange with random-phase correlation and a local short-range correction, evaluated once on r²SCAN's orbitals. That is for the whole cell of 64 sites at 500 eV, without the cores' correlation, at the one k-point (½, ½, 0).", "known_error": "It missed 19 measured barriers in covalent semiconductors by 0.11 eV on average (at worst 0.78 too low). Another k-point moved its change by up to 0.24 eV in a test with a small gap, and by 0.03 or less in four others.", "barrier_eV": 1.1, "each_run_with_its_scf": ["17.6 minutes on 32 vCPUs, with 19 GiB", "16.9 minutes on 32 vCPUs, with 18 GiB"]}, {"method": "RPA+ on HSE06's orbitals", "program": "dft", "how": "HSE06's value, plus the change from HSE06 to exact exchange with random-phase correlation and a local short-range correction, evaluated once on HSE06's orbitals. That is for the whole cell of 64 sites at 500 eV, without the cores' correlation, at the one k-point (½, ½, 0).", "known_error": "It missed 20 measured barriers in covalent semiconductors by 0.11 eV on average (at worst 0.77 too low). Other k-points moved its change by up to 0.05 eV in five hops in Si and Ge.", "doubts": ["Some of these results are doubtful; see the notes after them."], "barrier_eV": 1.12, "each_run_with_its_scf": ["19.7 minutes on 32 vCPUs, with 23 GiB", "23.1 minutes on 32 vCPUs, with 24 GiB"], "notes_on_the_results": {"doubts": ["The program warned of gap_may_close, as given below."]}}, {"method": "CCSD(T) embedded in RPA+", "program": "dft", "how": "The value in RPA+ on HSE06's orbitals, plus the change when coupled cluster with singles, doubles and perturbative triples replaces it for 94 electrons on and around 1 Zn, 5 Ga and 4 P, in the same cell and at the same k-point. It keeps about 8 to 11 virtual natural orbitals for each occupied one, with an MP2 correction for more. The rest of the crystal stays in RPA+.", "known_error": "It missed 20 measured barriers in covalent semiconductors by 0.11 eV on average (at worst 0.73 too low). A larger region or more virtual orbitals moved it by up to 0.03 eV in five simple closed-shell hops.", "doubts": ["Some of these results are doubtful; see the notes after them."], "barrier_eV": 1.13, "each_run_with_its_scf_and_rpa": ["133.6 minutes on 60 vCPUs, with 68 GiB", "155.2 minutes on 60 vCPUs, with 68 GiB"], "notes_on_the_results": {"doubts": ["The region's orbitals weren't clearly set apart from the rest in both structures, so the two regions may not be alike.", "The program warned of gap_may_close, as given below."]}}], "warnings_in_those_runs": {"gap_may_close": "In an SCF for embedding: The band gap may be spurious or overestimated because this calculation uses exact exchange with too few k-points.", "correlation_precision": "With these settings, the correlated method runs partly below double precision."}, "structures": {"about": "r²SCAN's places in the smaller cell, in Å, of the atoms near the change, at the minimum and then at the saddle, where like atoms are paired by nearness. The saddle needn't lie beside the minimum, so the arrows needn't show a single hop, and an atom's periodic image may be nearer to the guest than the place that is shown. A star marks CCSD(T)'s region.", "unit_cell_ang": [[5.451, 0.0, 0.0], [0.0, 5.451, 0.0], [0.0, 0.0, 5.451]], "supercell_ang": [[0.0, 0.0, 10.902], [10.902, 0.0, 0.0], [0.0, 10.902, 0.0]], "atoms": ["Zn* 0.00 0.00 0.00 → 1.05 0.91 0.91", "Ga* 1.38 -1.40 -1.41 → 0.60 -0.83 -0.83", "P* -1.29 1.28 1.28 → -1.25 1.20 1.20", "P* -1.21 -1.56 -1.56 → -1.33 -1.67 -1.68", "P* 1.55 1.20 -1.56 → 1.64 1.19 -1.61", "P* 1.55 -1.56 1.20 → 1.63 -1.61 1.19", "Ga* 2.99 -0.13 -3.00 → 2.96 -0.20 -2.98", "Ga* 0.12 -3.00 -3.01 → 0.16 -2.98 -2.98", "Ga* 2.99 -3.00 -0.14 → 2.97 -2.98 -0.20", "Ga* 0.17 2.56 2.56 → 0.07 2.62 2.62", "Ga 2.92 -0.19 2.53 → 2.95 -0.18 2.56", "Ga 2.92 2.54 -0.19 → 2.96 2.57 -0.19", "P 1.55 -1.56 -4.33 → 1.54 -1.56 -4.28", "P 1.55 -4.33 -1.57 → 1.54 -4.28 -1.57", "P 4.32 -1.56 -1.57 → 4.28 -1.56 -1.56", "P 1.55 3.88 1.17 → 1.52 3.88 1.18", "P 1.55 1.18 3.88 → 1.52 1.19 3.88", "P 4.28 1.16 1.16 → 4.31 1.17 1.17"]}, "run_times": ["r²SCAN single point, in the DFT code, 2 runs (65 atoms): 18 to 20 s each on 16 vCPUs (AMD EPYC).", "HSE06 single point, in the DFT code, 2 runs (65 atoms): 121 to 130 s each on 16 vCPUs (AMD EPYC).", "RPA+ single point on r²SCAN's orbitals, in the DFT code, 2 runs (65 atoms): 1,016 to 1,061 s each on 32 vCPUs (AMD EPYC).", "RPA+ single point on HSE06's orbitals, in the DFT code, 2 runs (65 atoms): 1,181 to 1,391 s each on 32 vCPUs (AMD EPYC).", "CCSD(T) within RPA+ single point on HSE06's orbitals, in the DFT code, 2 runs (65 atoms): 8,014 to 9,313 s each on 60 vCPUs (Intel Xeon)."]}